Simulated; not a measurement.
{"formula": "CoNbTe2", "space_group": "P3m1", "property": "Bader charges", "method": {"name": "r²SCAN+rVV10, with Bader's analysis of the density", "program": "our DFT code", "known_error": "In our tests on over 100 crystals, our DFT code's and VASP's mean charges of an element differed by 0.01 e in the median, and by about 0.3 e at most, in perchlorates, where our DFT code's match a calculation with all the electrons."}, "notes": ["Sites are numbered by element in the order of the structure's list, and are given only where an element's atoms differ by 0.05 e or more.", "A Bader charge is not an oxidation state: in a salt it's usually smaller, and in an alloy it also counts how the atoms share the space.", "Our own script averages the atoms' charges, and gives any maximum of the density on a bond between two like atoms of a non-metal or metalloid to those atoms.", "The values leave out spin–orbit coupling.", "The remaining notes are on the crystal's structure and ground state.", "Without spin–orbit coupling, a narrow gap in r²SCAN+rVV10 of a compound of Sb, Te, Hg or Tl can be too wide as well as too narrow."], "structure": {"cell": {"a": 3.987, "c": 6.887}, "sites": [["Co", "1a", 0, 0, 0], ["Nb", "1b", "1/3", "2/3", 0.1216], ["Te", "1a", 0, 0, 0.3644], ["Te", "1c", "2/3", "1/3", 0.8307]], "relaxed_in": "r²SCAN+rVV10", "starting_structure": "a guess, made by putting other elements into another crystal's structure, and relaxing or resizing it with learned potentials"}, "values": {"mean_charges_e": {"Co": -0.42, "Nb": 1.29, "Te": -0.43}, "charges_of_unlike_sites_e": {"Te1": -0.53, "Te2": -0.34}, "mean_basin_volumes_Å3": {"Co": 13.2, "Nb": 14.6, "Te": 33.5}}, "ground_state": {"method": "r²SCAN+rVV10", "program": "our DFT code", "energy_above_hull_meV_per_atom": 0, "magnetic_order": "none"}, "run_times": {"this_property": ["Our DFT code, r²SCAN+rVV10 single point with Bader charges (4 atoms, 450 k-points): 30 s on 4 vCPUs (Intel Xeon)."]}}